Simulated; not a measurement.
{"material": "Fm-3m VH₂(110) on Cmme Pb₂OClF(001)", "family": "metals on semiconductors and insulators", "design": {"substrate": "Pb2OClF", "film": "VH2", "fit": 1}, "method": "One abrupt interface between two stoichiometric slabs in vacuum, at 0 K, with the film strained to the substrate. Indices are on the axes of each space group's standard setting. Each crystal was relaxed beforehand in r²SCAN+rVV10 in VASP. The learned potential PET-MAD ranked its faces and endings, and with D3 chose the arrangement, and but for magnetic metals and some other magnets set the film's thinning and inner displacements and each slab's far face, which DFT holds as they are. r²SCAN+rVV10 in our DFT code (PAW, 480 eV, dipole correction) relaxed up to 6 Å on each side of the interface, and the same atoms of each slab alone, for up to three pairs of endings. The values are those of the pair with the highest work of separation less the cost of its two cuts, which is the potential's less what the bare slabs gain in DFT. Band edges are those of the unstrained bulk crystals in HSE06, plus any spin–orbit shift from r²SCAN in VASP, lined up by the atoms' potentials in each slab's middle, and followed to the interface along any field there.", "check_against_measurements": {"summary": "The barriers were compared with published measurements on 249 pairs, whatever face was measured and with a pair's two barriers related by its measured gap, and were 0.45 eV off for electrons and 0.53 for holes (root mean square), with the largest misses on wide gaps. Their differences between two substrates under one metal beat predicting none, though for electrons only narrowly without the gaps of over 5 eV, but those between two metals on one substrate didn't: they were 0.44 eV off against 0.38, though 70% of those measured at 0.2 eV or more had the right sign. The works were compared with those of 62 pairs, mostly from liquid drops on ceramics or glass and then raised by 28% (the median by which the solid metals' calculated surface energies exceed their liquids' measured surface tensions), and were 0.76 J/m² too high on average, most of all on nitrides, SiC and diamond, and their differences were worse than predicting none (1.04 against 0.54 J/m²). The dipole is unchecked. Where two metals' barriers were calculated to differ by 0.65 eV or more, the measured difference was typically a third of that, so a ranking of metals is the calculation's, and may not hold in real contacts. The 25 electron barriers that were calculated at 0.6 eV or less, with 1.5 eV or more for holes, were 0.5 eV too low on average. About a fifth of the library was added after this comparison: most of its magnets, ordered alloys and semimetals, every crystal of over 24 atoms, and those with Pr, Nd or a noble gas. Eleven electron barriers with those metals, seven of them Cr's, were then 0.77 eV off, or 0.43 without Cr on BN, which was 2.2 eV too low. Three more were stopped unfinished.", "properties": {"electron barrier": {"bar": "missed, with an error in a change of substrate of 0.63 eV, against a bar of 0.40 and 1.31 for predicting no change", "least_change_taken_as_resolved": "0.65 eV"}, "hole barrier": {"bar": "missed, with an error in a change of substrate of 0.80 eV, against a bar of 0.40 and 1.71 for predicting no change", "least_change_taken_as_resolved": "0.8 eV"}}, "failed": {"a barrier's change between two metals on one substrate": "an error of 0.44 eV, against a bar of 0.40 and 0.38 for predicting no change", "work of separation": "an error in a change of 1.04 J/m², against a bar of 0.45 and 0.54 for predicting no change"}}, "known_limit": "Against measurements of liquid metals on crystals with a gap, this method's works of separation did worse than predicting no change. They are those of ideal, clean faces, and can be many times the measured ones, above all on diamond, SiC and nitrides. Our DFT code often warns that a k-mesh, which is shifted off Γ, lacks the crystal's symmetry. For 107 bulk crystals with that warning, the HSE06 gaps were within 0.1 eV of VASP's. Its effect on the slabs is untested.", "warnings": ["VH₂ is taken to have no magnetic order, and so has no spin here, whether or not r²SCAN would give it a moment.", "Nothing tests how far the two crystals would react in time, or whether this interface could be grown. Other faces, endings or oxygen contents can give very different values."], "caution": "Some of these results are doubtful; see the notes after them.", "substrate": {"formula": "Pb2OClF", "space_group": "Cmme", "lattice_lengths_A": [5.727, 12.467, 5.735], "face": "(001)", "cells_in_the_ending": 1, "outer_planes_before_relaxing": "F, Pb₂Cl at 1.6 Å, O₂ at 2.9 Å (the cut goes through a plane of F₂, and leaves it partly filled, with F)", "on_the_relaxed_bare_face": "each element's outermost atom lies at a depth of 0.0 Å for F, 1.4 Å for Pb, 1.5 Å for Cl and 2.6 Å for O", "hse06_gap_eV": 3.34, "r2scan_rvv10_gap_without_spin_orbit_coupling_eV": 2.87, "spin_orbit_coupling_included": true, "bare_ionisation_energy_eV": 7.14, "bare_electron_affinity_eV": 3.81}, "film": {"formula": "VH2", "space_group": "Fm-3m", "lattice_lengths_A": [4.182, 4.182, 4.182], "face": "(110)", "cells_in_the_ending": 1, "outer_planes_before_relaxing": "VH₂, VH₂ at 1.5 Å, VH₂ at 3.0 Å", "on_the_relaxed_bare_face": "each element's outermost atom lies at a depth of 0.0 Å for H and 0.4 Å for V", "note": "The lattice lengths are the unstrained crystal's, and the bare levels the strained film's.", "bare_work_function_eV": 3.91}, "fit": "6 cells of VH₂(110) on 2 of Pb₂OClF(001), with [1-10] along [100], in 71.4 Å² and 206 atoms; the film is strained by −0.6% and −3.2% in the plane and +1.0% along its normal", "values": {"electron_barrier_eV": 0.41, "hole_barrier_eV": 2.93, "work_of_separation_J_per_m2": 1.01, "shortest_distance_across_A": 1.97, "interface_dipole_eV": -0.31}, "standard_errors": {}, "definitions": {"electron_barrier_eV": "The substrate's conduction edge less the Fermi level.", "hole_barrier_eV": "The Fermi level less the substrate's valence edge.", "work_of_separation_J_per_m2": "The energy to part the interface into two relaxed slabs, with the film still strained.", "shortest_distance_across_A": "The shortest distance between an atom of the substrate and one of the film.", "interface_dipole_eV": "How far joining raises the film's levels against the substrate's, from where a common vacuum level puts them."}, "search": ["the learned potential PET-MAD, with D3's dispersion, relaxed 32 placings, and has a work of separation of 0.94 J/m² for this one", "Pb₂OClF ends, before relaxing and in one cell of its face, in F, Pb₂Cl at 1.6 Å, O₂ at 2.9 Å (the cut goes through a plane of F₂, and leaves it partly filled, with F)", "VH₂ ends, before relaxing and in one cell of its face, in VH₂, VH₂ at 1.5 Å, VH₂ at 3.0 Å"], "other_endings": [], "bonding": "shortest distance across 1.97 Å (V–F, the film's atom first); contacts within 1.17 times their covalent radii and 0.7 Å of both atoms' shortest: V–F 2.8 per nm² at 1.97–1.98 Å, V–Cl 1.4 per nm² at 2.46 Å, V–Pb 4.2 per nm² at 2.88–3.06 Å", "structure": {"cell_A": [[5.727, 0.0, 0.0], [0.0, 12.467, 0.0], [0.0, 0.0, 46.08]], "symbols": "F Cl Pb Pb O O Pb Pb Cl F F Cl Pb Pb O O Pb Pb Cl F F Cl Pb Pb O O Pb Pb Cl F F Cl Pb Pb O O Pb Pb Cl F F Cl Pb Pb O O Pb Pb Cl F F Cl Pb Pb O O Pb Pb Cl F F Cl Pb Pb O O Pb Pb Cl F F Cl Pb Pb O O Pb Pb Cl F V H H V H H V H H V H H V H H V H H V H H V H H V H H V H H V H H V H H V H H V H H V H H V H H V H H V H H V H H V H H V H H V H H V H H V H H V H H V H H V H H V H H V H H V H H V H H V H H V H H V H H V H H V H H V H H V H H V H H V H H V H H V H H", "substrate_atoms": 80, "positions_from_the_learned_potential_A": [[1.46, 12.45, 6.63], [0.0, 3.12, 8.15], [2.74, 1.28, 8.02], [2.99, 4.95, 8.02], [1.43, 0.0, 9.37], [4.29, 0.0, 9.21], [0.05, 4.93, 10.59], [5.68, 1.3, 10.59], [2.87, 3.13, 10.56], [1.43, 0.0, 12.21], [4.29, 0.0, 12.21], [0.0, 3.12, 13.8], [2.86, 1.3, 13.8], [2.86, 4.93, 13.8], [1.43, 0.0, 15.08], [4.29, 0.0, 15.08], [0.0, 4.93, 16.35], [0.0, 1.3, 16.35], [2.86, 3.12, 16.36], [1.43, 0.0, 17.94], [4.29, 0.0, 17.94], [0.0, 3.12, 19.53], [2.86, 1.3, 19.54], [2.86, 4.93, 19.54], [1.43, 0.0, 20.81], [4.29, 0.0, 20.81], [0.0, 4.93, 22.08], [0.0, 1.3, 22.08], [2.86, 3.12, 22.09], [1.43, 0.0, 23.68], [4.29, 0.0, 23.68], [0.0, 3.39, 25.34], [2.86, 1.38, 25.21], [2.86, 5.0, 25.31], [1.42, 0.19, 26.52], [4.27, 0.16, 26.55], [5.72, 5.21, 27.85], [5.7, 1.52, 27.71], [2.85, 3.02, 27.75], [0.11, 11.81, 28.73], [4.33, 6.22, 6.63], [2.86, 9.35, 8.15], [5.61, 7.52, 8.02], [0.13, 11.18, 8.02], [4.3, 6.24, 9.37], [1.43, 6.23, 9.21], [2.91, 11.16, 10.59], [2.81, 7.54, 10.59], [0.01, 9.36, 10.56], [4.29, 6.23, 12.21], [1.43, 6.23, 12.21], [2.86, 9.35, 13.8], [0.0, 7.54, 13.8], [0.0, 11.16, 13.8], [4.29, 6.23, 15.08], [1.43, 6.23, 15.08], [2.86, 11.16, 16.35], [2.86, 7.54, 16.35], [0.0, 9.35, 16.36], [4.29, 6.23, 17.94], [1.43, 6.23, 17.94], [2.86, 9.35, 19.53], [0.0, 7.54, 19.54], [0.0, 11.16, 19.54], [4.29, 6.23, 20.81], [1.43, 6.23, 20.81], [2.86, 11.16, 22.08], [2.86, 7.54, 22.08], [0.0, 9.35, 22.09], [4.29, 6.23, 23.68], [1.43, 6.23, 23.68], [2.88, 9.28, 25.2], [5.72, 7.6, 25.16], [5.71, 11.29, 25.36], [4.31, 6.36, 26.54], [1.41, 6.36, 26.54], [2.8, 11.46, 27.99], [2.86, 7.71, 27.74], [5.71, 8.96, 28.04], [2.89, 5.59, 28.8], [0.03, 0.22, 39.06], [1.46, 11.65, 39.45], [1.46, 9.57, 39.45], [1.45, 10.61, 37.91], [0.02, 9.62, 37.78], [0.02, 11.6, 37.78], [0.02, 0.23, 36.35], [1.45, 11.61, 36.37], [1.45, 9.62, 36.37], [1.45, 10.61, 34.88], [0.02, 9.55, 34.88], [0.02, 11.68, 34.88], [0.02, 0.24, 33.39], [1.45, 11.63, 33.4], [1.44, 9.6, 33.4], [1.44, 10.61, 31.92], [0.02, 9.54, 31.91], [0.02, 11.65, 31.94], [0.1, 0.17, 30.5], [1.6, 11.62, 30.44], [1.5, 9.6, 30.37], [0.03, 8.53, 39.06], [1.46, 7.49, 39.45], [1.46, 5.41, 39.45], [1.45, 6.46, 37.91], [0.02, 5.46, 37.78], [0.02, 7.45, 37.78], [0.02, 8.54, 36.35], [1.45, 7.45, 36.37], [1.45, 5.46, 36.37], [1.45, 6.46, 34.88], [0.02, 5.4, 34.88], [0.02, 7.52, 34.88], [0.02, 8.53, 33.39], [1.44, 7.46, 33.39], [1.45, 5.45, 33.38], [1.44, 6.46, 31.89], [0.02, 5.42, 31.98], [0.02, 7.52, 31.9], [0.01, 8.55, 30.48], [1.47, 7.46, 30.32], [1.34, 5.45, 30.39], [0.03, 4.37, 39.06], [1.46, 3.33, 39.45], [1.46, 1.26, 39.45], [1.45, 2.3, 37.91], [0.02, 1.31, 37.78], [0.02, 3.29, 37.78], [0.02, 4.38, 36.35], [1.45, 3.3, 36.37], [1.45, 1.3, 36.37], [1.45, 2.3, 34.88], [0.02, 1.24, 34.88], [0.02, 3.37, 34.88], [0.02, 4.38, 33.42], [1.45, 3.3, 33.37], [1.45, 1.31, 33.37], [1.45, 2.32, 31.83], [0.03, 1.26, 31.92], [0.02, 3.32, 31.99], [0.02, 4.34, 30.64], [1.41, 3.31, 30.27], [1.55, 1.24, 30.26], [2.89, 0.22, 39.06], [4.33, 11.65, 39.45], [4.32, 9.57, 39.45], [4.31, 10.61, 37.91], [2.88, 9.62, 37.78], [2.88, 11.6, 37.78], [2.88, 0.23, 36.35], [4.31, 11.61, 36.37], [4.31, 9.62, 36.37], [4.31, 10.61, 34.88], [2.88, 9.55, 34.88], [2.88, 11.68, 34.88], [2.88, 0.23, 33.42], [4.32, 11.63, 33.4], [4.32, 9.6, 33.4], [4.32, 10.6, 31.91], [2.88, 9.6, 31.99], [2.89, 11.62, 32.02], [2.96, 0.24, 30.7], [4.29, 11.6, 30.41], [4.25, 9.6, 30.37], [2.89, 8.53, 39.06], [4.33, 7.49, 39.45], [4.32, 5.41, 39.45], [4.31, 6.46, 37.91], [2.88, 5.46, 37.78], [2.88, 7.45, 37.78], [2.88, 8.54, 36.35], [4.31, 7.45, 36.37], [4.31, 5.46, 36.37], [4.31, 6.46, 34.88], [2.88, 5.4, 34.88], [2.88, 7.52, 34.88], [2.88, 8.53, 33.41], [4.32, 7.46, 33.39], [4.31, 5.45, 33.39], [4.32, 6.46, 31.89], [2.88, 5.4, 31.85], [2.88, 7.45, 32.0], [2.87, 8.51, 30.7], [4.29, 7.46, 30.33], [4.43, 5.45, 30.4], [2.89, 4.37, 39.06], [4.33, 3.33, 39.45], [4.32, 1.26, 39.45], [4.31, 2.3, 37.91], [2.88, 1.31, 37.78], [2.88, 3.29, 37.78], [2.88, 4.38, 36.35], [4.31, 3.3, 36.37], [4.31, 1.3, 36.37], [4.31, 2.3, 34.88], [2.88, 1.24, 34.88], [2.88, 3.37, 34.88], [2.88, 4.38, 33.34], [4.31, 3.3, 33.36], [4.32, 1.31, 33.37], [4.32, 2.31, 31.82], [2.88, 1.33, 32.0], [2.88, 3.36, 31.85], [2.88, 4.42, 30.36], [4.36, 3.33, 30.26], [4.35, 1.24, 30.25]], "relaxed_positions_A": [[1.46, 12.45, 6.63], [0.0, 3.12, 8.15], [2.74, 1.28, 8.02], [2.99, 4.95, 8.02], [1.43, 0.0, 9.37], [4.29, 0.0, 9.21], [0.05, 4.93, 10.59], [5.68, 1.3, 10.59], [2.87, 3.13, 10.56], [1.43, 0.0, 12.21], [4.29, 0.0, 12.21], [0.0, 3.12, 13.8], [2.86, 1.3, 13.8], [2.86, 4.93, 13.8], [1.43, 0.0, 15.08], [4.29, 0.0, 15.08], [0.0, 4.93, 16.35], [0.0, 1.3, 16.35], [2.86, 3.12, 16.36], [1.43, 0.0, 17.94], [4.29, 0.0, 17.94], [0.0, 3.12, 19.53], [2.86, 1.3, 19.54], [2.86, 4.93, 19.54], [1.43, 0.0, 20.81], [4.29, 0.0, 20.81], [0.0, 4.93, 22.08], [0.0, 1.3, 22.08], [2.86, 3.12, 22.09], [1.43, 0.0, 23.68], [4.29, 0.0, 23.68], [0.01, 3.42, 25.33], [2.87, 1.41, 25.18], [2.87, 4.98, 25.32], [1.44, 0.21, 26.51], [4.3, 0.21, 26.51], [5.73, 5.25, 27.86], [5.73, 1.57, 27.71], [2.87, 2.94, 27.63], [0.02, 11.85, 28.73], [4.33, 6.22, 6.63], [2.86, 9.35, 8.15], [5.61, 7.52, 8.02], [0.13, 11.18, 8.02], [4.3, 6.24, 9.37], [1.43, 6.23, 9.21], [2.91, 11.16, 10.59], [2.81, 7.54, 10.59], [0.01, 9.36, 10.56], [4.29, 6.23, 12.21], [1.43, 6.23, 12.21], [2.86, 9.35, 13.8], [0.0, 7.54, 13.8], [0.0, 11.16, 13.8], [4.29, 6.23, 15.08], [1.43, 6.23, 15.08], [2.86, 11.16, 16.35], [2.86, 7.54, 16.35], [0.0, 9.35, 16.36], [4.29, 6.23, 17.94], [1.43, 6.23, 17.94], [2.86, 9.35, 19.53], [0.0, 7.54, 19.54], [0.0, 11.16, 19.54], [4.29, 6.23, 20.81], [1.43, 6.23, 20.81], [2.86, 11.16, 22.08], [2.86, 7.54, 22.08], [0.0, 9.35, 22.09], [4.29, 6.23, 23.68], [1.43, 6.23, 23.68], [2.87, 9.21, 25.18], [5.73, 7.61, 25.15], [5.73, 11.31, 25.4], [4.32, 6.34, 26.54], [1.42, 6.34, 26.54], [2.87, 11.57, 28.02], [2.87, 7.69, 27.74], [5.73, 8.91, 28.02], [2.89, 5.5, 28.76], [0.03, 0.24, 39.13], [1.46, 11.67, 39.53], [1.46, 9.6, 39.52], [1.45, 10.64, 37.98], [0.02, 9.65, 37.86], [0.02, 11.63, 37.85], [0.02, 0.25, 36.42], [1.45, 11.64, 36.44], [1.45, 9.65, 36.44], [1.45, 10.64, 34.95], [0.02, 9.58, 34.95], [0.02, 11.71, 34.95], [0.02, 0.26, 33.46], [1.45, 11.65, 33.45], [1.45, 9.63, 33.46], [1.44, 10.62, 31.95], [0.02, 9.56, 31.93], [0.02, 11.68, 31.98], [0.03, 0.18, 30.53], [1.54, 11.64, 30.45], [1.49, 9.65, 30.35], [0.03, 8.56, 39.13], [1.46, 7.52, 39.53], [1.46, 5.44, 39.52], [1.45, 6.49, 37.98], [0.02, 5.49, 37.86], [0.02, 7.48, 37.85], [0.02, 8.57, 36.42], [1.45, 7.48, 36.44], [1.45, 5.49, 36.44], [1.45, 6.49, 34.95], [0.02, 5.43, 34.95], [0.02, 7.55, 34.95], [0.02, 8.57, 33.46], [1.44, 7.49, 33.45], [1.45, 5.49, 33.43], [1.44, 6.51, 31.92], [0.02, 5.45, 31.99], [0.02, 7.57, 31.92], [0.02, 8.58, 30.46], [1.47, 7.48, 30.27], [1.39, 5.49, 30.42], [0.03, 4.4, 39.13], [1.46, 3.36, 39.53], [1.46, 1.28, 39.52], [1.45, 2.33, 37.98], [0.02, 1.34, 37.86], [0.02, 3.32, 37.85], [0.02, 4.41, 36.42], [1.45, 3.33, 36.44], [1.45, 1.33, 36.44], [1.45, 2.33, 34.95], [0.02, 1.27, 34.95], [0.02, 3.39, 34.95], [0.02, 4.41, 33.46], [1.46, 3.31, 33.4], [1.44, 1.36, 33.41], [1.44, 2.35, 31.82], [0.02, 1.28, 31.93], [0.02, 3.37, 31.98], [0.02, 4.4, 30.61], [1.42, 3.37, 30.2], [1.47, 1.3, 30.2], [2.89, 0.24, 39.13], [4.33, 11.67, 39.53], [4.32, 9.6, 39.52], [4.31, 10.64, 37.98], [2.88, 9.65, 37.86], [2.88, 11.63, 37.85], [2.88, 0.25, 36.42], [4.31, 11.64, 36.44], [4.31, 9.65, 36.44], [4.31, 10.64, 34.95], [2.88, 9.58, 34.95], [2.88, 11.71, 34.95], [2.88, 0.28, 33.47], [4.31, 11.65, 33.45], [4.32, 9.63, 33.46], [4.32, 10.62, 31.95], [2.88, 9.61, 32.03], [2.89, 11.65, 32.04], [2.89, 0.3, 30.71], [4.25, 11.64, 30.45], [4.27, 9.65, 30.36], [2.89, 8.56, 39.13], [4.33, 7.52, 39.53], [4.32, 5.44, 39.52], [4.31, 6.49, 37.98], [2.88, 5.49, 37.86], [2.88, 7.48, 37.85], [2.88, 8.57, 36.42], [4.31, 7.48, 36.44], [4.31, 5.49, 36.44], [4.31, 6.49, 34.95], [2.88, 5.43, 34.95], [2.88, 7.55, 34.95], [2.88, 8.56, 33.47], [4.32, 7.49, 33.45], [4.31, 5.49, 33.43], [4.33, 6.51, 31.92], [2.88, 5.45, 31.93], [2.88, 7.5, 32.03], [2.87, 8.54, 30.69], [4.27, 7.49, 30.28], [4.38, 5.49, 30.42], [2.89, 4.4, 39.13], [4.33, 3.36, 39.53], [4.32, 1.28, 39.52], [4.31, 2.33, 37.98], [2.88, 1.34, 37.86], [2.88, 3.32, 37.85], [2.88, 4.41, 36.42], [4.31, 3.33, 36.44], [4.31, 1.33, 36.44], [4.31, 2.33, 34.95], [2.88, 1.27, 34.95], [2.88, 3.39, 34.95], [2.88, 4.41, 33.43], [4.31, 3.32, 33.4], [4.33, 1.36, 33.41], [4.32, 2.35, 31.82], [2.88, 1.37, 32.03], [2.88, 3.41, 31.89], [2.88, 4.48, 30.47], [4.35, 3.37, 30.2], [4.32, 1.29, 30.21]], "largest_force_eV_per_A": 0.077}, "notes_on_the_results": {"warnings": ["Pb₂OClF's bare levels, and so the dipole, are those of its partly filled plane, and may be far from a real surface's. So may the line-up, where the crystals hardly bond.", "The joined cell has rearranged, moving an atom of F in Pb₂OClF by 1.8 Å, and another search could end elsewhere.", "Alone, the slab of Pb₂OClF has rearranged, moving an atom of F by 2.9 Å. Its bare levels are that slab's, and the work is measured against it."]}, "run_times": ["structure search with the learned potential PET-MAD and D3 (206 atoms): 677 s on 16 vCPUs (AMD EPYC).", "r²SCAN+rVV10 potentials and edges of a bulk crystal in our DFT code (10 atoms): 8 s on 16 vCPUs (AMD EPYC).", "HSE06 band edges of a bulk crystal in our DFT code (10 atoms): 8 s on 16 vCPUs (AMD EPYC).", "r²SCAN+rVV10 relaxation of a slab in our DFT code, 3 runs (80 to 206 atoms): 152 to 851 s each on 16 vCPUs (Intel Xeon).", "r²SCAN+rVV10 single point of a slab in our DFT code (206 atoms): 270 s on 60 vCPUs (AMD EPYC).", "r²SCAN+rVV10 single point of a slab in our DFT code, 2 runs (80 to 126 atoms): 112 to 165 s each on 16 vCPUs (Intel Xeon)."]}